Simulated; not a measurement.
{"formula": "Ac2GeAt2", "space_group": "R-3m", "property": "band gap", "method": {"name": "HSE06, without phonons or spin–orbit coupling, but for the values that name the coupling", "program": "dft", "known_error": "We have no test against measurement on compounds of Po or At, and in our tests on 56 of Tl, Pb or Bi, HSE06 without spin–orbit coupling missed the measured gap by 0.5 eV on average, and was usually too wide."}, "notes": ["The change that spin–orbit coupling makes to the gap is from HSE06 made self-consistent with it.", "In our tests on 16 gaps under 4 eV, HSE06 with the coupling was 0.2 eV narrower than measured on average, and it can be 1 eV narrower in an ionic crystal.", "Coordinates of k are in the reciprocal axes of the conventional cell.", "The remaining notes are on the crystal's structure and ground state.", "Nearly all the compounds of At from which the hull is built are copies of like elements' compounds, so a missing competing phase is likelier than usual.", "Spin–orbit coupling, left out unless a result names it, is strong in At. In our r²SCAN tests it raised four astatides' formation energies by 0.2 eV per At atom, lowered KAtF₄'s by as much, and narrowed the astatides' gaps by up to 0.9 eV."], "values": {"band_gap_eV": 0.85, "gap_type": "direct", "valence_top_at": "zone-boundary point k = (0.5, 0, 0.5)", "conduction_bottom_at": "zone-boundary point k = (0.5, 0, 0.5)", "least_direct_gap_eV": 0.85, "band_gap_with_spin_orbit_eV": 0.66, "gap_type_with_spin_orbit": "indirect", "least_direct_gap_with_spin_orbit_eV": 0.7}, "structure": {"cell": {"a": 4.665, "c": 33.914}, "sites": [["Ac", "6c", 0, 0, 0.3841], ["Ge", "3a", 0, 0, 0], ["At", "6c", 0, 0, 0.2162]], "relaxed_in": "r²SCAN+rVV10", "starting_structure": "a guess, made by putting other elements into another crystal's structure, with its cell estimated from like compounds, by learned potentials and a fit to DFT's volumes"}, "ground_state": {"method": "r²SCAN+rVV10", "program": "dft", "energy_above_hull_meV_per_atom": 0, "band_gap_eV": 0.66, "band_gap_with_spin_orbit_eV": 0.53, "magnetic_order": "none"}, "notes_on_the_results": {"notes": ["The coupling changes the ground state's gap by at most a third, and on average narrows its direct gaps by under a third of the least one, so the bands are taken not to be inverted by it."]}, "run_times": {"this_property": ["HSE06 single point with band energies (5 atoms, 100 k-points, bands at 3 k-points): 49 s on 32 vCPUs (Intel Xeon).", "HSE06+SOC single point with band energies (5 atoms, 100 k-points, bands at 1 k-point): 95 min on 32 vCPUs (Intel Xeon).", "Together these used 51 vCPU-hours."]}}